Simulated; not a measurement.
{"formula": "K2AgPS4", "space_group": "P-1", "property": "effective masses", "method": {"name": "r²SCAN+rVV10 without spin–orbit coupling or phonons, as the bare bands' conductivity masses, averaged over each edge's carriers at 300 K", "program": "The DFT code and BoltzTraP2 26.3.1", "known_error": "In our tests against HSE06 with spin–orbit coupling, r²SCAN's mean masses were 8% off for the electrons of 12 semiconductors and 13% off for the holes of nine, which were mostly too light."}, "notes": ["A carrier's mass is the harmonic mean over directions.", "The distance to the next band is the least at one k-point, among the states within 0.1 eV of the edge.", "Coordinates of k are in the reciprocal axes of the conventional cell.", "The remaining notes are on the crystal's structure and ground state.", "r²SCAN+rVV10 puts Cu's and Ag's filled d levels too high, so such a compound's gap is typically 0.6 to 1.1 eV too narrow, and can close."], "structure": {"cell": {"a": 6.52, "b": 6.721, "c": 10.601, "alpha": 95.51, "beta": 106.7, "gamma": 112.8}, "sites": [["K", "2i", 0.0606, 0.0294, 0.3054], ["K", "2i", 0.3578, 0.7266, 0.1034], ["Ag", "2i", 0.2921, 0.6024, 0.4113], ["P", "2i", 0.3658, 0.6476, 0.7402], ["S", "2i", 0.0676, 0.5703, 0.7937], ["S", "2i", 0.3276, 0.36, 0.6266], ["S", "2i", 0.3373, 0.2208, 0.0908], ["S", "2i", 0.3851, 0.8781, 0.6244]], "relaxed_in": "r²SCAN+rVV10", "starting_structure": "a guess, made by putting other elements into another crystal's structure, and relaxing or resizing it with learned potentials"}, "values": {"electron_mass_mₑ": 1.2, "electron_masses_by_direction_mₑ": {"at 4° from b": 0.49, "at 23° from [111]": 2.9, "at 16° from [10−1]": 4.6}, "electron_density_of_states_mass_mₑ": 2.1, "effective_density_of_conduction_states_at_300_K_per_cm3": 7.4e+19, "conduction_bottom_at": "zone-boundary point k = (0.5, 0, 0)", "distance_to_the_next_conduction_band_eV": 0.15, "hole_mass_mₑ": 1.6, "hole_masses_by_direction_mₑ": {"at 12° from b": 0.88, "at 22° from the normal to the bc plane": 2.1, "at 2° from the normal to the ab plane": 4.5}, "hole_density_of_states_mass_mₑ": 2.2, "effective_density_of_valence_states_at_300_K_per_cm3": 8.3e+19, "valence_top_at": "zone-boundary point k = (0, 0, 0.5)", "distance_to_the_next_valence_band_eV": 0.07}, "ground_state": {"method": "r²SCAN+rVV10", "program": "dft", "energy_above_hull_meV_per_atom": 9, "magnetic_order": "none"}, "run_times": {"this_property": ["r²SCAN+rVV10 single point with band energies, 5 runs (16 atoms, 32 k-points): from 11 s (bands at 76 k-points) to 16 s (bands at 320 k-points) on 16 vCPUs (AMD EPYC), summing to 64 s.", "BoltzTraP2, band interpolation and Boltzmann transport (16 atoms, 6 bands, 602 irreducible k-points): 7 s on 4 vCPUs (AMD EPYC).", "Together these used 18 vCPU-minutes."]}}